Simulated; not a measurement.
{"subject": "Diffusion of Cl along the Σ7 (321)[-111] symmetric tilt boundary of Cu (fcc)", "series": ["Solutes and the host's own atoms diffusing along the Σ7 (321)[-111] symmetric tilt boundary of Cu (fcc), in which the moving element changes", "Diffusion of Cl along grain boundaries of Cu (fcc), in which the boundary changes", "Diffusion of Cl along the Σ7 (321)[-111] symmetric tilt boundary of metals, in which the host changes"], "method": "Plane-wave PAW r²SCAN, at a cutoff of 450 eV, with no spin–orbit coupling, zero-point energy, tunnelling or entropy. The periodic cell has 200 sites and one defect, 9.1 Å from its images. Its size is fixed, as are the atoms at its second boundary, 12.2 Å away. The perfect crystal's cell has 108 sites, and meshes that are about as dense. A learned potential proposed the defect's forms and the hops between them, some of several atoms at once, within about 4.5 Å of the boundary. An optimiser of ours then relaxed on r²SCAN's forces the forms that might be lowest, and the forms and saddles of the lowest routes, aiming at 0.03 eV/Å, on 4 k-points and with a Gaussian smearing of 0.25 eV. Those runs had no spin. It passed by those of the host's hops that the potential, corrected by the case's DFT results, put about 0.3 eV or more under their route's top. Hops in which atoms pass from site to site in a ring round the cell were left out. Each relaxed hop was traced from end to end, in steps that move no atom by more than about 1 Å, so a short one may have no points but its ends and its top. No frequencies were calculated. Each energy is a single point on 26 k-points, with a search for lower electronic states, extrapolated from a smearing of 0.15 eV. There the program solves a few k-points and interpolates to the rest, and the search's trials take a coarser mesh. The other methods are such single points on r²SCAN's deciding structures, on 26 k-points, scaled to their own volume of Cu: PBEsol (390 eV, lengths × 0.9964) and RPBE (390 eV, lengths × 1.0269). Lengths, charges and moments are r²SCAN's. A route is a chain of hops that carries Cl on without end, at least partly along the named direction, and its migration barrier is its highest point over that defect's lowest form. A guest and its vacancy or extra atom travel together, within about half the cell's width, so routes on which they part are left out. Each activation energy counts from the lowest state in its own cell, so where the boundary binds the mover it can have a higher one than the crystal and still carry more. An activation energy adds the cost of forming that defect from the lowest state of Cl in the same cell, with the host's atoms taken from or given to the perfect crystal.", "known_errors": "In random cases without a gap, a second search, twice as hard and on another potential, changed the easiest direction's value by 0.03 eV on average (2% of the mean value), and by over 0.1 eV in 4 of 32, and the other direction's by 0.02 eV on average (1% of the mean value), and by over 0.1 eV in 3 of 32. In tests, mostly of metals' grain boundaries, a new search in a cell of about twice the area changed the easiest direction's value by 0.15 eV on average (8% of the mean value), and by over 0.1 eV in 7 of 12, and the other direction's by 0.13 eV on average (6% of the mean value), and by over 0.1 eV in 3 of 11. One ordered boundary or interface at 0 K isn't a real one, which is more disordered and has many routes.", "lab_check": "This sort missed its lab check, of activation energies in metals. Differences between guests in one metal were off by 0.41 eV, or 148% of their measured size. Differences between metals' self-diffusion were off by 0.50 eV, or 54% of their measured size. Most guests' measurements are of the triple product, which includes segregation, and were compared with the route's top over the guest in the perfect crystal. The median of three of our higher-energy boundaries stood for a polycrystal. Each was taken in its easiest direction, though a real polycrystal needs the harder ones too.", "clean_boundary": {"method": "r²SCAN", "crystal": "fcc", "sigma": 7, "disorientation_deg": 38.21, "energy_J_m2": 0.951, "excess_volume_A": 0.25, "work_of_separation_J_m2": 2.79, "roomiest_hole_radius_A": 1.97, "roomiest_hole_radius_in_the_bulk_A": 1.79, "repeat_in_coincidence_cells": 1, "found_by": "A search of 1,609 trials on interatomic potentials, ranked by the learned PET-MAD, varied the grains' slide, the boundary's number of atoms and its repeat, at the crystal's composition. r²SCAN relaxed the lowest candidates, and this is the lowest of those that ended soundly, or the simplest that ties with it."}, "doubts": ["Some of these results are doubtful; see the notes after them."], "in_the_perfect_crystal": [{"defect": "Cl on a site", "searched": {"PET-MAD": {"starts": 5, "forms": 1}, "r²SCAN": {"forms": 1}}, "forms": [{"form": "A", "Cl": {"neighbours_A": {"Cu": [2.6, 2.6, 2.6, 2.61, 2.61, 2.61, 2.61, 2.62, 2.62, 2.62, 2.62, 2.62]}, "next_atom_beyond_those_A": 3.58, "Voronoi_volume_A3": 12.6, "from_the_nearest_Cu_site_A": 0.01, "Bader_charge_e": -0.61}, "over_the_lowest_form_eV": {"r²SCAN": 0.0}}], "lowest_form_over_the_lowest_state_of_Cl_here_eV": {"r²SCAN": 0.0, "PBEsol": 0.0, "RPBE": 0.0}}, {"defect": "Cl in place of Cu, with one Cu vacancy", "searched": {"PET-MAD": {"starts": 20, "forms": 5, "paths": 17}, "r²SCAN": {"forms": 2, "paths": 1, "further_tops_looked_at": 3}}, "forms": [{"form": "A", "Cl": {"neighbours_A": {"Cu": [2.33, 2.33, 2.33, 2.33]}, "next_atom_beyond_those_A": 2.82, "Voronoi_volume_A3": 15.1, "from_the_nearest_Cu_site_A": 1.17, "Bader_charge_e": -0.59}, "emptiest_Cu_site_before_it_was_emptied": {"neighbours_A": {"Cu": [2.53, 2.53, 2.53, 2.53, 2.53, 2.53, 2.53, 2.53, 2.53, 2.53, 2.53, 2.53]}, "next_atom_beyond_those_A": 3.58, "Voronoi_volume_A3": 11.4}, "nearest_atom_to_that_site_now_A": 1.36, "Cl_to_that_A": 1.36, "over_the_lowest_form_eV": {"r²SCAN": 0.0}}, {"form": "B", "Cl": {"neighbours_A": {"Cu": [2.58, 2.58, 2.59, 2.59, 2.6, 2.6, 2.61, 2.62, 2.63, 2.63, 2.67, 2.68]}, "next_atom_beyond_those_A": 3.56, "Voronoi_volume_A3": 12.6, "from_the_nearest_Cu_site_A": 0.04, "Bader_charge_e": -0.61}, "emptiest_Cu_site_before_it_was_emptied": {"neighbours_A": {"Cu": [2.53, 2.53, 2.53, 2.53, 2.53, 2.53, 2.53, 2.53, 2.53, 2.53, 2.53, 2.53]}, "next_atom_beyond_those_A": 3.58, "Voronoi_volume_A3": 11.4}, "nearest_atom_to_that_site_now_A": 2.43, "Cl_to_that_A": 4.42, "over_the_lowest_form_eV": {"r²SCAN": 0.86}}], "lowest_form_over_the_lowest_state_of_Cl_here_eV": {"r²SCAN": 0.28, "PBEsol": 0.47, "RPBE": 0.24}, "main_hops": [{"hop": 1, "between_forms": ["A", "B"], "atoms_that_move_A": [["Cu", 2.44], ["Cl", 1.21]], "Cl_at_the_top": {"neighbours_A": {"Cu": [2.37, 2.4, 2.42, 2.52, 2.59, 2.71, 2.75, 2.82, 2.86, 2.86, 2.94]}, "next_atom_beyond_those_A": 3.04, "Voronoi_volume_A3": 13.3, "Bader_charge_e": -0.6}, "top_over_its_two_ends_eV": {"r²SCAN": [1.16, 0.3]}, "top_over_the_lowest_form_eV": {"r²SCAN": 1.16}}], "lowest_route_in_any_direction": {"hops_in_a_repeat": 7, "repeat_A": 2.53, "highest_hop": 1, "migration_barrier_eV": {"r²SCAN": 1.16, "PBEsol": 1.12, "RPBE": 1.01}}}, {"defect": "Cl as an interstitial, or on a site beside an interstitial Cu atom", "not_calculated": "The learned potential put this defect's forms, and any routes that it found, over 1 eV above another's."}], "at_the_boundary": [{"defect": "Cl on a site", "searched": {"PET-MAD": {"starts": 35, "forms": 19}, "r²SCAN": {"forms": 3}}, "forms": [{"form": "A", "Cl": {"height_A": 0.38, "neighbours_A": {"Cu": [2.33, 2.36, 2.39, 2.4, 2.45, 2.56, 2.59, 2.84]}, "next_atom_beyond_those_A": 2.94, "Voronoi_volume_A3": 12.7, "from_the_nearest_Cu_site_A": 0.44, "Bader_charge_e": -0.64}, "over_the_lowest_form_eV": {"r²SCAN": 0.0}}], "lowest_form_over_the_lowest_state_of_Cl_here_eV": {"r²SCAN": 0.03, "PBEsol": 0.0, "RPBE": 0.08}}, {"defect": "Cl in place of Cu, with one Cu vacancy", "searched": {"PET-MAD": {"starts": 292, "forms": 176, "paths": 314}, "r²SCAN": {"forms": 15, "paths": 10, "further_tops_looked_at": 5}}, "forms": [{"form": "A", "Cl": {"height_A": 0.7, "neighbours_A": {"Cu": [2.35, 2.42, 2.43, 2.61, 2.77, 2.79, 2.89]}, "next_atom_beyond_those_A": 3.07, "Voronoi_volume_A3": 15.3, "from_the_nearest_Cu_site_A": 1.09, "Bader_charge_e": -0.6}, "emptiest_Cu_site_before_it_was_emptied": {"height_A": 0.41, "neighbours_A": {"Cu": [2.31, 2.35, 2.36, 2.4, 2.44, 2.45, 2.46, 2.48, 2.61, 2.81]}, "next_atom_beyond_those_A": 3.28, "Voronoi_volume_A3": 11.3}, "nearest_atom_to_that_site_now_A": 1.27, "Cl_to_that_A": 1.27, "over_the_lowest_form_eV": {"r²SCAN": 0.0}}, {"form": "B", "Cl": {"height_A": 0.8, "neighbours_A": {"Cu": [2.34, 2.35, 2.44]}, "next_atom_beyond_those_A": 2.7, "Voronoi_volume_A3": 15.6, "from_the_nearest_Cu_site_A": 1.02, "Bader_charge_e": -0.59}, "emptiest_Cu_site_before_it_was_emptied": {"height_A": 0.66, "neighbours_A": {"Cu": [2.36, 2.43, 2.44, 2.45, 2.45, 2.5, 2.51, 2.51, 2.61, 2.69, 2.82]}, "next_atom_beyond_those_A": 3.4, "Voronoi_volume_A3": 11.8}, "nearest_atom_to_that_site_now_A": 1.56, "Cl_to_that_A": 1.56, "over_the_lowest_form_eV": {"r²SCAN": 0.05}}, {"form": "C", "Cl": {"height_A": 0.38, "neighbours_A": {"Cu": [2.28, 2.32, 2.37]}, "next_atom_beyond_those_A": 2.62, "Voronoi_volume_A3": 15.5, "from_the_nearest_Cu_site_A": 0.81, "Bader_charge_e": -0.58}, "emptiest_Cu_site_before_it_was_emptied": {"height_A": 0.41, "neighbours_A": {"Cu": [2.31, 2.35, 2.36, 2.4, 2.44, 2.45, 2.46, 2.48, 2.61, 2.81]}, "next_atom_beyond_those_A": 3.28, "Voronoi_volume_A3": 11.3}, "nearest_atom_to_that_site_now_A": 1.68, "Cl_to_that_A": 1.68, "over_the_lowest_form_eV": {"r²SCAN": 0.06}}, {"form": "D", "Cl": {"height_A": 0.57, "neighbours_A": {"Cu": [2.31, 2.31, 2.33, 2.54]}, "next_atom_beyond_those_A": 2.8, "Voronoi_volume_A3": 15.5, "from_the_nearest_Cu_site_A": 1.15, "Bader_charge_e": -0.58}, "emptiest_Cu_site_before_it_was_emptied": {"height_A": 0.66, "neighbours_A": {"Cu": [2.36, 2.43, 2.44, 2.45, 2.45, 2.5, 2.51, 2.51, 2.61, 2.69, 2.82]}, "next_atom_beyond_those_A": 3.4, "Voronoi_volume_A3": 11.8}, "nearest_atom_to_that_site_now_A": 1.52, "Cl_to_that_A": 1.52, "over_the_lowest_form_eV": {"r²SCAN": 0.18}}, {"form": "E", "Cl": {"height_A": 0.59, "neighbours_A": {"Cu": [2.27, 2.35, 2.4, 2.48, 2.56, 2.65, 2.83]}, "next_atom_beyond_those_A": 2.91, "Voronoi_volume_A3": 13.8, "from_the_nearest_Cu_site_A": 0.35, "Bader_charge_e": -0.62}, "emptiest_Cu_site_before_it_was_emptied": {"height_A": 0.41, "neighbours_A": {"Cu": [2.31, 2.35, 2.36, 2.4, 2.44, 2.45, 2.46, 2.48, 2.61, 2.81]}, "next_atom_beyond_those_A": 3.28, "Voronoi_volume_A3": 11.3}, "nearest_atom_to_that_site_now_A": 2.0, "Cl_to_that_A": 2.28, "over_the_lowest_form_eV": {"r²SCAN": 0.21}}, {"form": "F", "Cl": {"height_A": 0.73, "neighbours_A": {"Cu": [2.33, 2.39, 2.42, 2.44, 2.45, 2.67, 2.87]}, "next_atom_beyond_those_A": 3.0, "Voronoi_volume_A3": 13.9, "from_the_nearest_Cu_site_A": 0.7, "Bader_charge_e": -0.59}, "emptiest_Cu_site_before_it_was_emptied": {"height_A": 0.41, "neighbours_A": {"Cu": [2.31, 2.35, 2.36, 2.4, 2.44, 2.45, 2.46, 2.48, 2.61, 2.81]}, "next_atom_beyond_those_A": 3.28, "Voronoi_volume_A3": 11.3}, "nearest_atom_to_that_site_now_A": 1.99, "Cl_to_that_A": 3.78, "over_the_lowest_form_eV": {"r²SCAN": 0.44}}], "lowest_form_over_the_lowest_state_of_Cl_here_eV": {"r²SCAN": 0.0, "PBEsol": 0.05, "RPBE": 0.0}, "main_hops": [{"hop": 1, "between_forms": ["B", "E"], "atoms_that_move_A": [["Cu", 2.2], ["Cu", 2.03], ["Cl", 1.66]], "Cl_at_the_top": {"height_A": 0.64, "neighbours_A": {"Cu": [2.28, 2.35, 2.47, 2.52, 2.55, 2.55, 2.7]}, "next_atom_beyond_those_A": 2.92, "Voronoi_volume_A3": 13.9, "Bader_charge_e": -0.63}, "top_over_its_two_ends_eV": {"r²SCAN": [0.53, 0.37]}, "top_over_the_lowest_form_eV": {"r²SCAN": 0.58}}, {"hop": 2, "between_forms": ["F", "B"], "atoms_that_move_A": [["Cu", 2.37], ["Cu", 2.33]], "Cu_at_the_top": {"height_A": 0.44, "neighbours_A": {"Cu": [2.31, 2.33, 2.39, 2.4, 2.42, 2.56, 2.72, 2.84], "Cl": [2.77]}, "next_atom_beyond_those_A": 3.09, "Voronoi_volume_A3": 12.7, "Bader_charge_e": 0.05}, "top_over_its_two_ends_eV": {"r²SCAN": [0.36, 0.75]}, "top_over_the_lowest_form_eV": {"r²SCAN": 0.8}}, {"hop": 3, "between_forms": ["F", "D"], "atoms_that_move_A": [["Cu", 2.49], ["Cu", 2.42]], "Cu_at_the_top": {"height_A": 0.07, "neighbours_A": {"Cu": [2.34, 2.4, 2.41, 2.46, 2.51, 2.65, 2.84, 2.84, 2.9, 3.01], "Cl": [2.61]}, "next_atom_beyond_those_A": 3.42, "Voronoi_volume_A3": 13.2, "Bader_charge_e": 0.07}, "top_over_its_two_ends_eV": {"r²SCAN": [0.45, 0.71]}, "top_over_the_lowest_form_eV": {"r²SCAN": 0.89}}], "lowest_route_along_[-111]": {"hops_in_a_repeat": 4, "repeat_A": {"[-111]": 2.06, "[1-45]": 3.86}, "highest_hop": 3, "migration_barrier_eV": {"r²SCAN": 0.89, "PBEsol": 0.88, "RPBE": 0.78}}, "lowest_route_along_[1-45]": {"hops_in_a_repeat": 4, "repeat_A": {"[-111]": 2.06, "[1-45]": 3.86}, "highest_hop": 3, "migration_barrier_eV": {"r²SCAN": 0.89, "PBEsol": 0.88, "RPBE": 0.78}}}, {"defect": "Cl as an interstitial, or on a site beside an interstitial Cu atom", "searched": {"PET-MAD": {"starts": 249, "forms": 58, "paths": 377}, "r²SCAN": {"forms": 11, "paths": 7, "further_tops_looked_at": 9}}, "forms": [{"form": "A", "Cl": {"height_A": 0.42, "neighbours_A": {"Cu": [2.36, 2.39, 2.39, 2.42, 2.5, 2.53, 2.57]}, "next_atom_beyond_those_A": 2.88, "Voronoi_volume_A3": 12.9, "from_the_nearest_Cu_site_A": 0.38, "Bader_charge_e": -0.64}, "Cu_atom_farthest_off_a_site": {"height_A": 0.64, "neighbours_A": {"Cu": [2.2, 2.3, 2.31, 2.39, 2.42, 2.47, 2.48, 2.53, 2.57, 2.67]}, "next_atom_beyond_those_A": 3.16, "Voronoi_volume_A3": 10.8, "from_the_nearest_Cu_site_A": 1.5}, "Cl_to_that_A": 4.11, "host_atoms_well_off_their_sites": 1, "over_the_lowest_form_eV": {"r²SCAN": 0.0}}, {"form": "B", "Cl": {"height_A": 0.73, "neighbours_A": {"Cu": [2.38, 2.4, 2.45, 2.45, 2.49, 2.7, 2.93]}, "next_atom_beyond_those_A": 3.02, "Voronoi_volume_A3": 14.5, "from_the_nearest_Cu_site_A": 0.65, "Bader_charge_e": -0.59}, "Cu_atom_farthest_off_a_site": {"height_A": 0.66, "neighbours_A": {"Cu": [2.2, 2.29, 2.29, 2.4, 2.44, 2.44, 2.47, 2.49, 2.56, 2.75]}, "next_atom_beyond_those_A": 3.12, "Voronoi_volume_A3": 10.7, "from_the_nearest_Cu_site_A": 1.51}, "Cl_to_that_A": 4.17, "host_atoms_well_off_their_sites": 1, "over_the_lowest_form_eV": {"r²SCAN": 0.07}}, {"form": "C", "Cl": {"height_A": 0.55, "neighbours_A": {"Cu": [2.29, 2.36, 2.39, 2.5, 2.53, 2.54, 2.68]}, "next_atom_beyond_those_A": 3.01, "Voronoi_volume_A3": 13.5, "from_the_nearest_Cu_site_A": 0.66, "Bader_charge_e": -0.61}, "Cu_atom_farthest_off_a_site": {"height_A": 0.25, "neighbours_A": {"Cu": [2.26, 2.32, 2.32, 2.37, 2.42, 2.42, 2.53, 2.53, 2.95], "Cl": [2.39]}, "next_atom_beyond_those_A": 3.43, "Voronoi_volume_A3": 11.0, "from_the_nearest_Cu_site_A": 1.74}, "Cl_to_that_A": 2.39, "host_atoms_well_off_their_sites": 1, "over_the_lowest_form_eV": {"r²SCAN": 0.49}}, {"form": "D", "Cl": {"height_A": 1.88, "neighbours_A": {"Cu": [2.3, 2.31, 2.32, 2.34, 2.53, 2.59]}, "next_atom_beyond_those_A": 2.86, "Voronoi_volume_A3": 13.1, "from_the_nearest_Cu_site_A": 0.94, "Bader_charge_e": -0.6}, "Cu_atom_farthest_off_a_site": {"height_A": 0.88, "neighbours_A": {"Cu": [2.29, 2.32, 2.4, 2.41, 2.5, 2.55, 2.56, 2.64, 2.75], "Cl": [2.32]}, "next_atom_beyond_those_A": 3.08, "Voronoi_volume_A3": 11.3, "from_the_nearest_Cu_site_A": 1.52}, "Cl_to_that_A": 2.32, "host_atoms_well_off_their_sites": 2, "over_the_lowest_form_eV": {"r²SCAN": 0.71}}], "lowest_form_over_the_lowest_state_of_Cl_here_eV": {"r²SCAN": 0.45, "PBEsol": 0.47, "RPBE": 0.46}, "main_hops": [{"hop": 1, "between_forms": ["C", "D"], "atoms_that_move_A": [["Cl", 2.84], ["Cu", 1.91], ["Cu", 1.7], ["Cu", 1.02]], "Cl_at_the_top": {"height_A": 1.36, "neighbours_A": {"Cu": [2.26, 2.27, 2.3, 2.33]}, "next_atom_beyond_those_A": 2.63, "Voronoi_volume_A3": 14.0, "Bader_charge_e": -0.6}, "top_over_its_two_ends_eV": {"r²SCAN": [0.46, 0.23]}, "top_over_the_lowest_form_eV": {"r²SCAN": 0.94}}], "lowest_route_along_[-111]": {"hops_in_a_repeat": 6, "repeat_A": {"[-111]": 2.06, "[1-45]": 3.86}, "highest_hop": 1, "migration_barrier_eV": {"r²SCAN": 0.94, "PBEsol": 1.0, "RPBE": 0.79}}, "lowest_route_along_[1-45]": {"hops_in_a_repeat": 6, "repeat_A": {"[-111]": 2.06, "[1-45]": 3.86}, "highest_hop": 1, "migration_barrier_eV": {"r²SCAN": 0.94, "PBEsol": 1.0, "RPBE": 0.79}}}], "result": {"in the perfect crystal": {"carried_in_r²SCAN_by": "Cl in place of Cu, with one Cu vacancy", "activation_energy_eV": {"r²SCAN": 1.44, "PBEsol": 1.6, "RPBE": 1.24}}, "along [-111]": {"carried_in_r²SCAN_by": "Cl in place of Cu, with one Cu vacancy", "activation_energy_eV": {"r²SCAN": 0.89, "PBEsol": 0.93, "RPBE": 0.78}}, "along [1-45]": {"carried_in_r²SCAN_by": "Cl in place of Cu, with one Cu vacancy", "activation_energy_eV": {"r²SCAN": 0.89, "PBEsol": 0.93, "RPBE": 0.78}}, "segregation_energy_eV_negative_if_bound": {"r²SCAN": -1.06, "PBEsol": -0.93, "RPBE": -0.91}, "easiest_top_over_the_lowest_state_in_the_perfect_crystal_eV": {"r²SCAN": -0.17, "PBEsol": -0.01, "RPBE": -0.13}, "easiest_direction_less_the_perfect_crystal_eV": {"r²SCAN": -0.55, "PBEsol": -0.67, "RPBE": -0.46}, "agreement": "The methods agree on the sign. In r²SCAN, PBEsol and RPBE the activation energy is lower along the boundary. They span 0.21 eV, or 31% of the largest.", "with_the_segregation_energy_counted": {"about": "That difference plus the segregation energy is the change in the activation energy of the flux of Cl, while it's dilute and in equilibrium with the perfect crystal. A strongly bound one soon fills its sites, and then gains less.", "easiest_direction_less_the_perfect_crystal_eV": {"r²SCAN": -1.61, "PBEsol": -1.6, "RPBE": -1.37}, "agreement": "The methods agree on the sign. In r²SCAN, PBEsol and RPBE that flux has a lower activation energy along the boundary. They span 0.24 eV, or 15% of the largest."}, "log10_rates": {"about": "The common logarithm of (kT/h) exp(−E/kT), per second, with that activation energy as E. The prefactor is assumed, and entropies and correlation are left out, so it may be off by a few powers of ten.", "at_100_C": {"easiest direction": {"r²SCAN": 0.9, "PBEsol": 0.3, "RPBE": 2.4, "spread": 2.1}, "perfect crystal": {"r²SCAN": -6.6, "PBEsol": -8.7, "RPBE": -3.9, "spread": 4.8}}, "at_400_C": {"easiest direction": {"r²SCAN": 6.5, "PBEsol": 6.2, "RPBE": 7.3, "spread": 1.1}, "perfect crystal": {"r²SCAN": 2.4, "PBEsol": 1.2, "RPBE": 3.9, "spread": 2.7}}}}, "structures": {"of": "Cl in place of Cu, with one Cu vacancy, at the boundary, relaxed in r²SCAN", "cell_A": [[8.2576, -3.8621, 0.0], [8.2576, 7.7243, 0.0], [0.0, 0.0, 24.3917]], "boundary_at_z_A": 12.2, "symbols": "Cu Cu Cu Cu Cu Cu Cu Cu Cu Cu Cu Cu Cu Cu Cu Cu Cu Cu Cu Cu Cu Cu Cu Cu Cu Cu Cu Cu Cu Cu Cu Cu Cu Cu Cu Cu Cu Cu Cu Cu Cu Cu Cu Cu Cu Cu Cu Cu Cu Cu Cu Cu Cu Cu Cu Cu Cu Cu Cu Cu Cu Cu Cu Cu Cu Cu Cu Cu Cu Cu Cu Cu Cu Cu Cu Cu Cu Cu Cu Cu Cu Cu Cu Cu Cu Cu Cu Cu Cu Cu Cu Cu Cu Cu Cu Cu Cu Cu Cu Cu Cu Cu Cu Cu Cu Cu Cu Cu Cu Cu Cu Cu Cu Cu Cu Cu Cu Cu Cu Cu Cu Cu Cu Cu Cu Cu Cu Cu Cu Cu Cu Cu Cu Cu Cu Cu Cu Cu Cu Cu Cu Cu Cu Cu Cu Cu Cu Cu Cu Cu Cu Cu Cu Cu Cu Cu Cu Cu Cu Cu Cu Cu Cu Cu Cu Cu Cu Cu Cu Cu Cu Cu Cu Cu Cu Cu Cu Cu Cu Cu Cu Cu Cu Cu Cu Cu Cu Cu Cu Cu Cu Cu Cu Cu Cu Cu Cu Cu Cl", "lowest_form_A": [[3.16, 2.96, 0.66], [1.23, 4.42, 1.05], [1.23, 1.7, 1.67], [-0.83, 3.09, 1.84], [2.9, 2.94, 22.71], [2.79, 5.34, 23.58], [-1.18, 4.05, 23.87], [0.8, 2.63, 23.99], [9.36, 2.96, 0.66], [7.43, 4.42, 1.05], [7.43, 1.7, 1.67], [5.36, 3.09, 1.84], [9.1, 2.94, 22.71], [8.98, 5.34, 23.58], [5.01, 4.05, 23.87], [6.99, 2.63, 23.99], [7.29, 6.82, 0.66], [5.36, 8.28, 1.05], [5.36, 5.57, 1.67], [3.3, 6.95, 1.84], [7.03, 6.8, 22.71], [6.92, 9.2, 23.58], [2.94, 7.92, 23.87], [4.93, 6.49, 23.99], [13.49, 6.82, 0.66], [11.56, 8.28, 1.05], [11.56, 5.57, 1.67], [9.49, 6.95, 1.84], [13.23, 6.8, 22.71], [13.11, 9.2, 23.58], [9.14, 7.92, 23.87], [11.12, 6.49, 23.99], [3.3, 4.54, 2.5], [1.26, 5.94, 3.01], [1.22, 3.45, 3.42], [-0.82, 4.78, 3.96], [-0.82, 2.33, 4.38], [3.29, 3.72, 4.88], [1.24, 5.09, 5.38], [1.23, 2.61, 5.82], [-0.82, 3.97, 6.33], [3.29, 5.36, 6.8], [1.23, 6.74, 7.28], [1.24, 4.25, 7.79], [1.23, 1.78, 8.19], [-0.82, 3.14, 8.74], [3.28, 4.56, 9.25], [1.24, 5.91, 9.69], [1.22, 3.41, 10.23], [-0.85, 4.77, 10.54], [-0.78, 2.37, 11.32], [3.27, 3.68, 11.66], [0.88, 3.32, 12.95], [-1.19, 4.76, 12.88], [2.97, 4.59, 14.15], [-1.21, 3.18, 14.68], [0.8, 1.84, 15.15], [0.83, 4.29, 15.59], [2.88, 2.95, 16.15], [2.87, 5.41, 16.59], [-1.23, 4.01, 17.08], [0.82, 2.64, 17.56], [0.82, 5.13, 17.99], [2.88, 3.76, 18.52], [-1.24, 2.36, 18.99], [0.82, 0.97, 19.46], [0.82, 3.48, 19.94], [0.83, 5.96, 20.37], [2.89, 4.59, 20.92], [-1.22, 3.17, 21.44], [0.82, 1.77, 21.79], [0.83, 4.36, 22.32], [9.5, 4.54, 2.5], [7.45, 5.94, 3.01], [7.42, 3.45, 3.42], [5.36, 4.78, 3.94], [5.38, 2.33, 4.38], [9.48, 3.71, 4.9], [7.43, 5.09, 5.36], [7.43, 2.6, 5.82], [5.36, 3.97, 6.31], [9.48, 5.36, 6.8], [7.43, 6.76, 7.26], [7.42, 4.25, 7.74], [7.43, 1.76, 8.21], [5.36, 3.14, 8.7], [9.47, 4.55, 9.21], [7.44, 5.94, 9.6], [7.42, 3.36, 10.11], [5.35, 4.78, 10.52], [5.49, 2.38, 11.41], [9.5, 3.78, 11.55], [7.45, 5.07, 11.8], [5.09, 4.76, 12.86], [7.02, 3.31, 13.31], [7.01, 6.02, 13.86], [9.08, 4.68, 14.01], [4.96, 3.17, 14.71], [6.98, 1.77, 15.22], [7.03, 4.28, 15.62], [9.06, 2.93, 16.08], [9.07, 5.39, 16.56], [4.96, 4.02, 17.1], [7.02, 2.64, 17.56], [7.02, 5.13, 18.01], [9.08, 3.76, 18.49], [4.96, 2.36, 19.0], [7.02, 0.97, 19.45], [7.02, 3.48, 19.94], [7.02, 5.96, 20.38], [9.08, 4.59, 20.9], [4.98, 3.16, 21.44], [7.01, 1.77, 21.79], [7.03, 4.36, 22.33], [7.43, 8.41, 2.5], [5.38, 9.8, 3.01], [5.35, 7.31, 3.42], [3.3, 8.64, 3.95], [3.31, 6.19, 4.38], [7.42, 7.58, 4.89], [5.36, 8.95, 5.37], [5.36, 6.47, 5.81], [3.29, 7.83, 6.32], [7.42, 9.23, 6.81], [5.37, 10.63, 7.27], [5.35, 8.11, 7.75], [5.36, 5.63, 8.18], [3.28, 6.99, 8.73], [7.4, 8.41, 9.24], [5.37, 9.82, 9.6], [5.36, 7.23, 10.11], [3.29, 8.67, 10.5], [3.43, 6.24, 11.29], [7.36, 7.52, 11.67], [5.37, 8.94, 11.8], [3.04, 8.68, 12.85], [4.93, 7.16, 13.24], [4.96, 9.9, 13.86], [7.0, 8.48, 14.04], [2.87, 7.07, 14.71], [4.94, 5.66, 15.22], [4.96, 8.15, 15.61], [7.01, 6.81, 16.15], [7.01, 9.26, 16.56], [2.88, 7.87, 17.08], [4.95, 6.51, 17.58], [4.95, 8.98, 18.0], [7.02, 7.62, 18.51], [2.89, 6.23, 19.0], [4.95, 4.83, 19.47], [4.95, 7.34, 19.95], [4.96, 9.82, 20.38], [7.02, 8.46, 20.91], [2.92, 7.03, 21.45], [4.94, 5.63, 21.8], [4.96, 8.23, 22.33], [13.63, 8.4, 2.5], [11.58, 9.8, 3.01], [11.54, 7.31, 3.42], [9.5, 8.64, 3.95], [9.5, 6.19, 4.38], [13.62, 7.58, 4.89], [11.56, 8.95, 5.37], [11.56, 6.47, 5.82], [9.49, 7.83, 6.32], [13.62, 9.23, 6.81], [11.56, 10.62, 7.26], [11.56, 8.12, 7.75], [11.55, 5.64, 8.18], [9.49, 7.0, 8.72], [13.59, 8.44, 9.26], [11.55, 9.84, 9.59], [11.54, 7.25, 10.13], [9.46, 8.66, 10.51], [9.58, 6.28, 11.39], [13.54, 7.53, 11.67], [11.56, 8.98, 11.78], [9.19, 8.64, 12.85], [11.15, 7.21, 13.26], [11.13, 9.9, 13.85], [13.19, 8.5, 14.06], [9.07, 7.08, 14.7], [11.12, 5.66, 15.2], [11.15, 8.15, 15.62], [13.21, 6.81, 16.14], [13.18, 9.26, 16.6], [9.08, 7.89, 17.07], [11.14, 6.5, 17.56], [11.14, 8.99, 18.02], [13.21, 7.62, 18.51], [9.09, 6.23, 18.98], [11.14, 4.83, 19.45], [11.14, 7.34, 19.95], [11.15, 9.82, 20.39], [13.21, 8.45, 20.91], [9.11, 7.03, 21.44], [11.14, 5.63, 21.79], [11.16, 8.22, 22.33], [1.24, 5.72, 12.89]], "top_of_the_easiest_route_A": [[3.16, 2.96, 0.66], [1.23, 4.42, 1.05], [1.23, 1.7, 1.67], [-0.83, 3.09, 1.84], [2.9, 2.94, 22.71], [2.79, 5.34, 23.58], [-1.18, 4.05, 23.87], [0.8, 2.63, 23.99], [9.36, 2.96, 0.66], [7.43, 4.42, 1.05], [7.43, 1.7, 1.67], [5.36, 3.09, 1.84], [9.1, 2.94, 22.71], [8.98, 5.34, 23.58], [5.01, 4.05, 23.87], [6.99, 2.63, 23.99], [7.29, 6.82, 0.66], [5.36, 8.28, 1.05], [5.36, 5.57, 1.67], [3.3, 6.95, 1.84], [7.03, 6.8, 22.71], [6.92, 9.2, 23.58], [2.94, 7.92, 23.87], [4.93, 6.49, 23.99], [13.49, 6.82, 0.66], [11.56, 8.28, 1.05], [11.56, 5.57, 1.67], [9.49, 6.95, 1.84], [13.23, 6.8, 22.71], [13.11, 9.2, 23.58], [9.14, 7.92, 23.87], [11.12, 6.49, 23.99], [3.3, 4.54, 2.5], [1.26, 5.94, 3.0], [1.23, 3.44, 3.42], [-0.81, 4.77, 3.94], [-0.81, 2.32, 4.37], [3.31, 3.7, 4.89], [1.26, 5.08, 5.37], [1.25, 2.59, 5.81], [-0.81, 3.96, 6.31], [3.32, 5.34, 6.81], [1.26, 6.74, 7.29], [1.26, 4.25, 7.74], [1.25, 1.74, 8.18], [-0.81, 3.14, 8.69], [3.32, 4.51, 9.25], [1.32, 5.92, 9.66], [1.27, 3.35, 10.06], [-0.73, 4.88, 10.54], [3.37, 3.58, 11.66], [1.39, 4.96, 11.91], [-2.25, 4.21, 12.27], [0.84, 6.1, 13.88], [2.91, 4.65, 14.02], [-1.3, 3.26, 14.77], [0.82, 1.83, 15.23], [0.84, 4.34, 15.65], [2.89, 2.97, 16.09], [2.89, 5.42, 16.56], [-1.24, 4.05, 17.1], [0.82, 2.66, 17.56], [0.83, 5.15, 18.03], [2.9, 3.77, 18.49], [-1.24, 2.38, 19.0], [0.82, 0.98, 19.46], [0.83, 3.49, 19.94], [0.83, 5.97, 20.39], [2.89, 4.59, 20.9], [-1.21, 3.17, 21.44], [0.82, 1.78, 21.79], [0.84, 4.36, 22.32], [9.5, 4.54, 2.5], [7.45, 5.94, 3.0], [7.42, 3.44, 3.41], [5.37, 4.76, 3.94], [5.39, 2.32, 4.39], [9.5, 3.7, 4.88], [7.44, 5.07, 5.35], [7.44, 2.59, 5.82], [5.38, 3.95, 6.31], [9.5, 5.34, 6.77], [7.45, 6.73, 7.25], [7.45, 4.25, 7.74], [7.45, 1.76, 8.19], [5.38, 3.13, 8.69], [9.48, 4.54, 9.21], [7.47, 5.96, 9.65], [7.47, 3.41, 10.1], [5.4, 4.86, 10.51], [5.47, 2.45, 11.1], [9.42, 3.56, 11.7], [7.46, 5.02, 11.88], [5.13, 4.85, 12.86], [6.95, 2.93, 12.97], [6.98, 6.13, 13.85], [9.0, 4.67, 14.01], [4.95, 3.2, 14.64], [6.99, 1.84, 15.19], [7.01, 4.3, 15.52], [9.07, 2.98, 16.15], [9.04, 5.4, 16.59], [4.96, 4.04, 17.05], [7.02, 2.67, 17.56], [7.01, 5.12, 18.01], [9.08, 3.77, 18.52], [4.96, 2.38, 19.0], [7.02, 0.99, 19.46], [7.02, 3.49, 19.96], [7.02, 5.97, 20.39], [9.08, 4.6, 20.92], [4.98, 3.17, 21.45], [7.01, 1.77, 21.8], [7.02, 4.37, 22.34], [7.43, 8.4, 2.5], [5.39, 9.8, 3.0], [5.36, 7.3, 3.41], [3.31, 8.63, 3.94], [3.32, 6.17, 4.37], [7.44, 7.57, 4.88], [5.38, 8.93, 5.35], [5.38, 6.44, 5.8], [3.32, 7.8, 6.3], [7.44, 9.21, 6.78], [5.38, 10.6, 7.22], [5.39, 8.06, 7.71], [5.4, 5.63, 8.2], [3.36, 6.96, 8.72], [7.44, 8.36, 9.18], [5.36, 9.72, 9.48], [5.37, 7.34, 10.26], [3.22, 8.55, 10.52], [3.41, 6.19, 11.4], [7.37, 7.52, 11.71], [-0.99, 2.24, 11.02], [2.94, 8.65, 12.87], [5.07, 7.45, 12.92], [4.96, 9.84, 13.97], [7.02, 8.49, 14.18], [2.92, 7.06, 14.66], [4.94, 5.7, 15.16], [4.95, 8.12, 15.64], [7.0, 6.8, 16.17], [6.99, 9.29, 16.6], [2.88, 7.88, 17.09], [4.94, 6.5, 17.57], [4.94, 8.99, 18.03], [7.0, 7.63, 18.53], [2.89, 6.23, 19.0], [4.95, 4.84, 19.46], [4.94, 7.34, 19.96], [4.96, 9.83, 20.39], [7.01, 8.46, 20.92], [2.91, 7.03, 21.45], [4.94, 5.63, 21.8], [4.96, 8.23, 22.33], [13.63, 8.41, 2.5], [11.59, 9.8, 3.01], [11.55, 7.31, 3.41], [9.51, 8.64, 3.95], [9.51, 6.18, 4.37], [13.63, 7.57, 4.88], [11.58, 8.94, 5.37], [11.57, 6.45, 5.8], [9.51, 7.82, 6.3], [13.64, 9.2, 6.82], [11.57, 10.59, 7.27], [11.59, 8.09, 7.74], [11.56, 5.58, 8.15], [9.5, 6.97, 8.68], [13.64, 8.35, 9.33], [11.59, 9.75, 9.62], [11.52, 7.16, 10.06], [9.53, 8.6, 10.52], [9.58, 6.21, 11.39], [13.0, 6.09, 11.71], [11.9, 8.77, 11.8], [9.24, 8.58, 12.87], [11.13, 7.16, 13.32], [11.14, 9.88, 13.78], [13.12, 8.49, 14.27], [9.05, 7.06, 14.74], [11.08, 5.64, 15.24], [11.1, 8.17, 15.66], [13.18, 6.82, 16.21], [13.2, 9.3, 16.62], [9.06, 7.89, 17.11], [11.12, 6.51, 17.59], [11.14, 9.01, 18.02], [13.2, 7.64, 18.54], [9.07, 6.24, 19.01], [11.14, 4.84, 19.47], [11.14, 7.35, 19.96], [11.16, 9.84, 20.38], [13.21, 8.46, 20.92], [9.1, 7.04, 21.45], [11.13, 5.64, 21.8], [11.15, 8.23, 22.33], [0.08, 3.21, 12.84]]}, "notes_on_the_results": {"doubts": ["For Cl as an interstitial, or on a site beside an interstitial Cu atom, at the boundary: its highest hop along [-111] moves 4 atoms at once, by 7.5 Å in all, in a cell only 9.1 Å wide, so its barrier may depend on that width.", "For Cl as an interstitial, or on a site beside an interstitial Cu atom, at the boundary: its highest hop along [1-45] moves 4 atoms at once, by 7.5 Å in all, in a cell only 9.1 Å wide, so its barrier may depend on that width."]}, "run_times": ["search for forms and paths on the learned potential PET-MAD, 24 runs (107 to 201 atoms): 2 to 2,142 s each on 8 vCPUs (AMD EPYC, AMD EPYC 9755, Intel Xeon).", "search for forms and paths on the learned potential PET-MAD, 3 runs (199 to 201 atoms): 48 to 6,405 s each on 16 vCPUs (AMD EPYC, AMD EPYC 9755, Intel Xeon).", "force constants on the learned potential PET-MAD, from which DFT's optimiser starts, 19 runs (199 to 201 atoms): 58 to 523 s each on 8 vCPUs (AMD EPYC, AMD EPYC 9755, Intel Xeon).", "r²SCAN relaxations of forms, paths and saddles in the DFT code, 26 runs (199 to 201 atoms): 10 to 110 s each on one H100.", "r²SCAN single point, with a search for lower electronic states, in the DFT code, 20 runs (107 to 201 atoms): 32 to 84 s each on one H100.", "PBEsol stresses of the perfect crystal, for its lattice, in the DFT code (1 atoms): 4 s on 16 vCPUs (AMD EPYC).", "PBEsol single point, with a search for lower electronic states, in the DFT code, 6 runs (199 to 201 atoms): 33 to 57 s each on one H100.", "RPBE stresses of the perfect crystal, for its lattice, in the DFT code (1 atoms): 5 s on 16 vCPUs (AMD EPYC).", "RPBE single point, with a search for lower electronic states, in the DFT code, 6 runs (199 to 201 atoms): 35 to 46 s each on one H100.", "PBEsol single point, with a search for lower electronic states, in the DFT code (200 atoms): 1,015 s on 16 vCPUs (AMD EPYC 9755).", "RPBE single point, with a search for lower electronic states, in the DFT code (200 atoms): 672 s on 16 vCPUs (AMD EPYC).", "r²SCAN relaxations of forms, paths and saddles in the DFT code, 5 runs (107 to 108 atoms): 131 to 845 s each on 8 vCPUs (AMD EPYC, Intel Xeon).", "PBEsol single point, with a search for lower electronic states, in the DFT code, 4 runs (107 to 108 atoms): 364 to 733 s each on 8 vCPUs (AMD EPYC, Intel Xeon).", "RPBE single point, with a search for lower electronic states, in the DFT code, 4 runs (107 to 108 atoms): 389 to 1,819 s each on 8 vCPUs (AMD EPYC, AMD EPYC 9755, Intel Xeon).", "r²SCAN single point, with a search for lower electronic states, in the DFT code (108 atoms): 371 s on 16 vCPUs (AMD EPYC)."]}